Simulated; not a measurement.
{"title": "Ordered monolayers of R–COOH (R = phenyl) on bare Ni(111)", "method": "Plane-wave PAW DFT in VASP 6.6.1, at 0 K with no vibrations. rev-vdW-DF2 relaxed the structures, and r²SCAN+rVV10, optB88-vdW and BEEF-vdW are single points on those. The three vdW-DFs use VASP's recommended PAW datasets at 500 eV, and r²SCAN+rVV10 harder ones at 600 eV. The single points have real-space projectors, a dipole correction and on a metal a finer mesh of k-points than the relaxations. Smearing is Gaussian, of 0.15 eV on a metal and otherwise 0.03, and energies are extrapolated to none. At each density, rigid molecules with extended chains were packed from random starts, the learned potential PET-MAD-S with D3 relaxed and varied the best of those, and DFT relaxed the lowest few. The free molecule is the lowest of up to four conformers, with its chain extended. Further searches started with a ring lying flat on the face, and at each density also with an upright molecule beside it. That one had to stay bound to the face. The face is a ferromagnet, with collinear spins.", "known_errors": "This kind of calculation missed our marks against measured monolayers, each of which was compared at its measured density, or else at the one with the lowest energy per molecule. For 33 layers the change of work function was off by 0.5 to 0.6 eV (69 to 87%, by the functional), mostly too negative, which is about as poor as guessing one value. Only 8 of those were measured from a clean face, and there rev-vdW-DF2 was off by 0.4 eV (56%). The tilts of 22 were off by 23° (109%), mostly too large. The thicknesses of 13 were off by 18%, and the densities of 18 by 19%, both mostly too small. The energies are unchecked. A second, harder search of 55 random layers found a packing over 0.1 eV lower for 3 of them, by up to 0.3 eV (16%). It moved their changes of work function, which depend strongly on the packing, by about 0.14 eV (12%) on average, and by up to 1.6 eV. Finer k-points moved 16 layers' energies by at most 0.02 eV (0.3% on average). The layer is a perfect crystal with at most three molecules in its cell, on a flat face. So small a cell can space the heads unevenly, which overstates a layer's crowding. A real layer has disordered chains, domains and pinholes, and may rebuild the face, as thiolates do on Cu, Ag and Au by binding adatoms. The search started from the stated form of the head, with acidic protons free to move, so another form may be lower. No barrier to forming the layer, or to its falling apart, was calculated. The energies leave out the entropy that a gas loses on binding, and any solvent, so they don't by themselves say which density forms. ", "face": {"name": "bare Ni(111)", "made": "The slab was cut from the bulk crystal, with 4 atomic layers. The lowest 2 are held at the bulk's places. It keeps the lattice constants of r²SCAN+rVV10, and was relaxed again in each layer's own cell."}, "molecule": {"formula": "C₇H₆O₂", "smiles": "OC(=O)c1ccccc1", "R": "phenyl"}, "equation": "R–COOH → RCOO* + ½ H₂", "notation": "* marks what is on the face, and a negative energy is downhill from the clean face and the gas. A tilt is from the face's normal, and the thickness runs from the clean face's highest atom to each molecule's highest, both other than H, and is averaged over the cell's molecules. The change of work function is that of the vacuum level over the face, against that under the slab. The change of moment is the whole cell's spin less the clean slab's, and is uncertain by about 0.2 μB, a third of a thiolate's.", "layers": [{"molecules_per_nm²": 4.81, "area_per_molecule_Å²": 20.8, "molecules_in_the_cell": 2, "k_points": "5×8, and 4×6 in r²SCAN+rVV10", "energy_of_the_equation_per_molecule_eV": {"rev-vdW-DF2": -1.25, "r²SCAN+rVV10": -1.63, "optB88-vdW": -1.5, "BEEF-vdW": -0.88}, "energy_per_area_in_rev-vdW-DF2_eV_per_nm²": -6.0, "change_of_work_function_eV": {"rev-vdW-DF2": -1.72, "r²SCAN+rVV10": -1.63, "optB88-vdW": -1.68, "BEEF-vdW": -1.55}, "change_of_moment_per_molecule_μB": {"rev-vdW-DF2": 0.2, "r²SCAN+rVV10": -0.1, "optB88-vdW": 0.2, "BEEF-vdW": 0.2}, "work_function_of_the_clean_slab_eV": {"rev-vdW-DF2": 5.36, "r²SCAN+rVV10": 5.03, "optB88-vdW": 5.38, "BEEF-vdW": 5.28}, "tilt_of_each_tail_degrees": [7, 7], "thickness_Å": 6.8, "each_molecule's_bonds_to_the_face_Å": ["O–Ni 1.93, O–Ni 1.94", "O–Ni 1.93, O–Ni 1.94"], "packings_relaxed_with_the_potential": 80, "DFT's_other_packings_above_it_eV_per_molecule": [0.04, 0.05]}, {"molecules_per_nm²": 3.85, "area_per_molecule_Å²": 26.0, "molecules_in_the_cell": 2, "k_points": "5×7, and 4×5 in r²SCAN+rVV10", "energy_of_the_equation_per_molecule_eV": {"rev-vdW-DF2": -1.24, "r²SCAN+rVV10": -1.58, "BEEF-vdW": -0.32}, "energy_per_area_in_rev-vdW-DF2_eV_per_nm²": -4.8, "change_of_work_function_eV": {"rev-vdW-DF2": -0.87, "r²SCAN+rVV10": -0.7, "BEEF-vdW": -0.67}, "change_of_moment_per_molecule_μB": {"rev-vdW-DF2": -0.6, "r²SCAN+rVV10": -0.7, "optB88-vdW": -0.6, "BEEF-vdW": -0.6}, "work_function_of_the_clean_slab_eV": {"rev-vdW-DF2": 5.36, "r²SCAN+rVV10": 5.01, "optB88-vdW": 5.38, "BEEF-vdW": 5.27}, "tilt_of_each_tail_degrees": [88, 9], "thickness_Å": 5.3, "each_molecule's_bonds_to_the_face_Å": ["O–Ni 1.93, C–Ni 2.00, C–Ni 2.04, C–Ni 2.06, C–Ni 2.09, C–Ni 2.11, C–Ni 2.12, C–Ni 2.32", "O–Ni 1.93, O–Ni 1.97"], "packings_relaxed_with_the_potential": 78, "DFT's_other_packings_above_it_eV_per_molecule": [0.04, 0.05, 0.06], "doubts": ["Some of these results are doubtful; see the notes after them."], "notes_on_the_results": {"doubts": ["A ring has leant over, and binds the metal through its own carbons, so its values are unlike an upright layer's, which in BEEF-vdW is often the lower."]}}, {"molecules_per_nm²": 3.21, "area_per_molecule_Å²": 31.2, "molecules_in_the_cell": 2, "k_points": "6×6, and 4×4 in r²SCAN+rVV10", "energy_of_the_equation_per_molecule_eV": {"rev-vdW-DF2": -1.45, "r²SCAN+rVV10": -1.86, "optB88-vdW": -1.45, "BEEF-vdW": -0.5}, "energy_per_area_in_rev-vdW-DF2_eV_per_nm²": -4.6, "change_of_work_function_eV": {"rev-vdW-DF2": -1.47, "r²SCAN+rVV10": -1.37, "optB88-vdW": -1.44, "BEEF-vdW": -1.3}, "change_of_moment_per_molecule_μB": {"rev-vdW-DF2": -0.5, "r²SCAN+rVV10": -0.6, "optB88-vdW": -0.5, "BEEF-vdW": -0.4}, "work_function_of_the_clean_slab_eV": {"rev-vdW-DF2": 5.37, "r²SCAN+rVV10": 5.01, "optB88-vdW": 5.38, "BEEF-vdW": 5.28}, "tilt_of_each_tail_degrees": [88, 1], "thickness_Å": 4.5, "each_molecule's_bonds_to_the_face_Å": ["C–Ni 2.01, O–Ni 2.01, O–Ni 2.02, C–Ni 2.04, C–Ni 2.08, C–Ni 2.10, C–Ni 2.14, C–Ni 2.32, C–Ni 2.35", "O–Ni 1.94, O–Ni 1.98"], "packings_relaxed_with_the_potential": 63, "doubts": ["Some of these results are doubtful; see the notes after them."], "notes_on_the_results": {"doubts": ["A ring has leant over, and binds the metal through its own carbons, so its values are unlike an upright layer's, which in BEEF-vdW is often the lower."]}}], "between_the_densities": {"molecules_per_nm²_with_the_lowest_energy_per_molecule": {"rev-vdW-DF2": 3.21, "r²SCAN+rVV10": 3.21, "optB88-vdW": 4.81, "BEEF-vdW": 4.81}, "one_density_is_within_0.05_eV_of_the_lowest_in_every_method": false, "energy_of_each_added_molecule_eV": {"from 3.21 to 3.85 per nm²": {"rev-vdW-DF2": -0.2, "r²SCAN+rVV10": -0.2, "optB88-vdW": -0.3, "BEEF-vdW": 0.6}, "from 3.85 to 4.81 per nm²": {"rev-vdW-DF2": -1.3, "r²SCAN+rVV10": -1.8, "optB88-vdW": -2.4, "BEEF-vdW": -3.1}}, "note": "An added molecule's energy is a small difference between two layers, which magnifies their errors several times."}, "structure_of_one_layer": {"molecules_per_nm²": 4.81, "cell_Å": [[-7.351, 4.244, 0.0], [-2.45, -4.244, 0.0], [0.0, 0.0, 30.0]], "atoms_Å": ["Ni -6.13 -0.71 1.00 held", "Ni -4.90 -1.41 3.00 held", "Ni -3.66 -2.11 5.06", "Ni -2.45 -2.83 7.13", "Ni -2.45 -2.83 1.00 held", "Ni -8.58 0.71 3.00 held", "Ni -7.35 -0.02 5.06", "Ni -6.12 -0.71 7.13", "Ni -3.68 -0.71 1.00 held", "Ni -2.45 -1.41 3.00 held", "Ni -8.59 2.11 5.01", "Ni -7.36 1.40 6.97", "Ni -4.90 1.41 1.00 held", "Ni -3.68 0.71 3.00 held", "Ni -2.46 0.01 5.01", "Ni -1.24 -0.71 6.94", "Ni -7.35 1.41 1.00 held", "Ni -6.13 0.71 3.00 held", "Ni -4.90 -0.01 5.03", "Ni -3.66 -0.67 7.11", "Ni -1.23 -0.71 1.00 held", "Ni -7.35 2.83 3.00 held", "Ni -6.14 2.12 5.01", "Ni -4.90 1.43 6.94", "Ni -2.45 1.41 1.00 held", "Ni -1.23 0.71 3.00 held", "Ni -7.35 4.25 5.03", "Ni -8.60 -0.74 7.11", "Ni -6.13 3.54 1.00 held", "Ni -4.90 2.83 3.00 held", "Ni -3.67 2.14 5.01", "Ni -4.90 -2.82 6.97", "O -6.48 3.37 9.01", "C -6.96 4.39 9.63", "O -7.31 5.48 9.05", "C -7.14 4.30 11.10", "C -7.01 3.07 11.76", "C -7.17 3.00 13.14", "C -7.44 4.16 13.87", "C -7.57 5.39 13.21", "C -7.43 5.46 11.83", "H -6.79 2.16 11.17", "H -7.08 2.04 13.64", "H -7.56 4.11 14.96", "H -7.78 6.30 13.78", "H -7.52 6.41 11.30", "O -5.96 -0.65 9.05", "C -4.84 -0.41 9.62", "O -3.71 -0.33 9.01", "C -4.85 -0.22 11.10", "C -3.72 0.28 11.76", "C -3.74 0.44 13.14", "C -4.89 0.10 13.87", "C -6.02 -0.40 13.21", "C -6.00 -0.55 11.83", "H -2.83 0.54 11.18", "H -2.87 0.84 13.65", "H -4.90 0.23 14.96", "H -6.91 -0.67 13.77", "H -6.87 -0.94 11.29"]}, "run_times": ["rev-vdW-DF2 relaxation of a molecule in VASP, with the learned potential PET-MAD-S choosing the steps (15 atoms): 346 s on 32 vCPUs (AMD EPYC).", "single points of a molecule in VASP, in rev-vdW-DF2, optB88-vdW, BEEF-vdW (15 atoms): 244 s on 32 vCPUs (AMD EPYC).", "single points of a molecule in VASP, in r²SCAN+rVV10 (15 atoms): 182 s on 32 vCPUs (AMD EPYC).", "rev-vdW-DF2 relaxation of a molecule in VASP, with the learned potential PET-MAD-S choosing the steps (2 atoms): 160 s on 8 vCPUs (AMD EPYC).", "single points of a molecule in VASP, in rev-vdW-DF2, optB88-vdW, BEEF-vdW (2 atoms): 206 s on 8 vCPUs (AMD EPYC).", "single points of a molecule in VASP, in r²SCAN+rVV10 (2 atoms): 183 s on 8 vCPUs (AMD EPYC).", "search over packings with the learned potential PET-MAD-S and D3, 5 runs (60 to 76 atoms): 259 to 426 s each on 32 vCPUs (AMD EPYC, Intel Xeon).", "rev-vdW-DF2 relaxation in VASP, with the learned potential PET-MAD-S choosing the steps, 8 runs (60 to 76 atoms): 2,070 to 8,161 s each on 32 vCPUs (AMD EPYC).", "rev-vdW-DF2 relaxation in VASP, with the learned potential PET-MAD-S choosing the steps, 14 runs (24 to 48 atoms): 978 to 5,896 s each on 16 vCPUs (AMD EPYC, Intel Xeon).", "single points in VASP, in rev-vdW-DF2, optB88-vdW, BEEF-vdW, with spin, 12 runs (32 to 76 atoms): 5,353 to 14,337 s each on 32 vCPUs (AMD EPYC, Intel Xeon).", "single points in VASP, in r²SCAN+rVV10, with spin, 6 runs (32 to 76 atoms): 7,989 to 19,660 s each on 32 vCPUs (AMD EPYC, Intel Xeon).", "search over packings with the learned potential PET-MAD-S and D3, 2 runs (38 atoms): 217 to 261 s each on 16 vCPUs (AMD EPYC)."]}